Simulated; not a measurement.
{"formula": "ScCuGe2", "space_group": "Cmcm", "property": "Bader charges", "method": {"name": "r²SCAN, with Bader's analysis of the density", "program": "our DFT code", "known_error": "In our tests on over 100 crystals, our DFT code's and VASP's mean charges of an element differed by 0.01 e in the median, and by about 0.3 e at most, in perchlorates, where our DFT code's match a calculation with all the electrons."}, "notes": ["Sites are numbered by element in the order of the structure's list, and are given only where an element's atoms differ by 0.05 e or more.", "A Bader charge is not an oxidation state: in a salt it's usually smaller, and in an alloy it also counts how the atoms share the space.", "Our own script averages the atoms' charges, and gives any maximum of the density on a bond between two like atoms of a non-metal or metalloid to those atoms.", "Electrons between the atoms, as in an electride, count as an atom's unless the density has a maximum there."], "structure": {"cell": {"a": 3.785, "b": 17.053, "c": 4.211}, "sites": [["Sc", "4c", 0, 0.0983, 0.25], ["Cu", "4c", 0, 0.3312, 0.25], ["Ge", "4c", 0, 0.4644, 0.25], ["Ge", "4c", 0, 0.7428, 0.25]], "relaxed_in": "r²SCAN", "starting_structure": "a guess, made by putting other elements into a known structure and scaling its cell"}, "values": {"mean_charges_e": {"Sc": 1.56, "Cu": -0.4, "Ge": -0.58}, "charges_of_unlike_sites_e": {"Ge1": -0.86, "Ge2": -0.3}, "mean_basin_volumes_Å3": {"Sc": 12.4, "Cu": 14.9, "Ge": 20.3}}, "ground_state": {"method": "r²SCAN", "program": "our DFT code", "energy_above_hull_meV_per_atom": 180, "magnetic_order": "none"}, "run_times": {"this_property": ["Our DFT code, r²SCAN single point with Bader charges (8 atoms, 640 k-points): 36 s on 4 vCPUs (AMD EPYC)."]}}